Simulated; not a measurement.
{"series": "The slip by 1/3[-1 2 -1 0] on (1 0 -1 0) in wurtzite ZnO, by biaxial strain", "what_changes": "the biaxial strain", "about": "These values are gathered from the members' own records, and the series may have further members that aren't given here. A pair of members is compared in the methods that have both. The methods disagree on it if two put it in opposite orders, each by more than any stated margin, and it's otherwise too close to tell if one is within that margin. Signs are counted likewise. A percentage is null where the mean size is within the margin. Agreement between methods doesn't show that they're right.", "quantities": [{"quantity": "the highest energy on the straight path, in mJ/m²", "methods_and_checks": [{"for": ["−2% of biaxial strain", "+2% of biaxial strain"], "about": "r²SCAN relaxed a member in the DFT code, with plane waves and PAW, and any other functional is a single point on that structure, scaled to its own volume but for HSE06 and TASK. The strain lies in the fault's plane, and the crystal is free along the normal. The energy of slip hasn't been checked against measurements. The effect of strain or of carriers hasn't been checked against measurements."}, {"for": ["none"], "about": "r²SCAN relaxed a member in the DFT code, with plane waves and PAW, and any other functional is a single point on that structure, scaled to its own volume but for HSE06 and TASK. The energy of slip hasn't been checked against measurements."}], "members": [{"member": "−2% of biaxial strain", "r2SCAN": 976.0, "HSE06": 1044.0, "PBEsol": 935.0, "LDA": 984.0}, {"member": "none", "r2SCAN": 1151.0, "HSE06": 1212.0, "PBEsol": 1095.0, "LDA": 1162.0}, {"member": "+2% of biaxial strain", "r2SCAN": 1288.0, "HSE06": 1341.0, "PBEsol": 1221.0, "LDA": 1303.0}], "agreement": {"margin": 5.0, "all methods": {"on_each_member's_sign": {"agree": 3, "disagree": 0}, "on_each_pair's_order": {"agree": 3, "disagree": 0}}, "HSE06 against r2SCAN": {"on_each_member's_sign": {"agree": 3, "disagree": 0}, "on_each_pair's_order": {"agree": 3, "disagree": 0}, "mean_difference": 60.7, "mean_absolute_difference_as_percent_of_the_mean_size": 5.3, "mean_absolute_difference_in_changes_between_members_as_percent_of_their_mean_size": 4.8}, "PBEsol against r2SCAN": {"on_each_member's_sign": {"agree": 3, "disagree": 0}, "on_each_pair's_order": {"agree": 3, "disagree": 0}, "mean_difference": -54.7, "mean_absolute_difference_as_percent_of_the_mean_size": 4.8, "mean_absolute_difference_in_changes_between_members_as_percent_of_their_mean_size": 8.3}, "LDA against r2SCAN": {"on_each_member's_sign": {"agree": 3, "disagree": 0}, "on_each_pair's_order": {"agree": 3, "disagree": 0}, "mean_difference": 11.3, "mean_absolute_difference_as_percent_of_the_mean_size": 1.0, "mean_absolute_difference_in_changes_between_members_as_percent_of_their_mean_size": 2.2}}}]}